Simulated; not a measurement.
{"formula": "Fr2PBr5", "space_group": "I4mm", "property": "effective masses", "method": {"name": "r²SCAN+rVV10 without spin–orbit coupling or phonons, as the bare bands' conductivity masses, averaged over each edge's carriers at 300 K", "program": "The DFT code and BoltzTraP2 26.3.1", "known_error": "In our tests against HSE06 with spin–orbit coupling, r²SCAN's mean masses were 8% off for the electrons of 12 semiconductors and 13% off for the holes of nine, which were mostly too light."}, "notes": ["A carrier's mass is the harmonic mean over directions.", "The distance to the next band is the least at one k-point, among the states within 0.1 eV of the edge.", "Spin–orbit coupling on its heavy atoms can change the masses markedly.", "Values are capped at 50 mₑ. A heavier mass is only rough, and the interpolation's noise can make it far too light.", "Coordinates of k are in the reciprocal axes of the conventional cell.", "The remaining notes are on the crystal's structure and ground state.", "Nearly all the compounds of Fr from which the hull is built are copies of like elements' compounds, so a missing competing phase is likelier than usual.", "The gap of a halide in r²SCAN+rVV10 is typically 25 to 35% too narrow, by our tests."], "structure": {"cell": {"a": 7.937, "c": 9.897}, "sites": [["Fr", "4b", 0, 0.5, 0], ["P", "2a", 0, 0, 0.2331], ["Br", "2a", 0, 0, 0.004], ["Br", "8c", 0.231, 0.231, 0.2498]], "relaxed_in": "r²SCAN+rVV10", "starting_structure": "a guess, made by putting other elements into another crystal's structure, with its cell estimated from like compounds, by learned potentials and a fit to DFT's volumes"}, "values": {"electron_mass_mₑ": 0.76, "electron_masses_by_direction_mₑ": {"in the ab plane": 0.64, "along c": 1.2}, "electron_density_of_states_mass_mₑ": 2.0, "effective_density_of_conduction_states_at_300_K_per_cm3": 7.1e+19, "conduction_bottom_at": "zone-boundary point k = (0.5, 0, 0.5)", "distance_to_the_next_conduction_band_eV": 0.66, "hole_mass_mₑ": 2.1, "hole_masses_by_direction_mₑ": {"in the ab plane": 1.4, "along c": "over 50"}, "hole_density_of_states_mass_mₑ": 4.8, "effective_density_of_valence_states_at_300_K_per_cm3": 2.6e+20, "valence_top_at": "zone-boundary point k = (0.5, 0.5, 0.5)", "distance_to_the_next_valence_band_eV": 0.83}, "ground_state": {"method": "r²SCAN+rVV10", "program": "dft", "energy_above_hull_meV_per_atom": 40, "magnetic_order": "none"}, "notes_on_the_results": {"notes": ["Holes, whose edge lies at the zone-boundary point k = (0.5, 0.5, 0.5): 1.37 mₑ in the ab plane and 210 along c, with a harmonic mean of 2.05. Their density-of-states mass, with all bands and valleys, is 4.81 mₑ. At the edge's own wavevector, the next band lies 1.10 eV lower. Among the states within 0.1 eV of the edge, that vertical distance falls to about 0.83 eV."]}, "run_times": {"this_property": ["r²SCAN+rVV10 single point with band energies (8 atoms, 3×3×3 k-mesh, bands at 27 k-points): 53 s on 4 vCPUs (Intel Xeon).", "r²SCAN+rVV10 single point with band energies, 4 runs (8 atoms, 3×3×3 k-mesh): from 36 s (bands at 163 k-points) to 54 s (bands at 320 k-points) on 16 vCPUs (Intel Xeon), summing to 3.2 min.", "BoltzTraP2, band interpolation and Boltzmann transport (8 atoms, 2 bands, 403 irreducible k-points): 5 s on 4 vCPUs (AMD EPYC).", "Together these used 55 vCPU-minutes."]}}